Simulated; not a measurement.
{"material": "Fd-3m Ge(110) on Pbam Bi₂Al₄O₉(100)", "family": "junctions of semiconductors and insulators", "design": {"substrate": "Bi2Al4O9", "film": "Ge", "fit": 1}, "method": "One abrupt interface between two stoichiometric slabs in vacuum, at 0 K, with the film strained to the substrate. Indices are on the axes of each space group's standard setting. Each crystal was relaxed beforehand in r²SCAN+rVV10 in VASP. The learned potential PET-MAD ranked its faces and endings, and with D3 chose the arrangement, and but for magnetic metals and some other magnets set the film's thinning and inner displacements and each slab's far face, which DFT holds as they are. r²SCAN+rVV10 in our DFT code (PAW, 480 eV, dipole correction) relaxed up to 6 Å on each side of the interface, and the same atoms of each slab alone, for up to three pairs of endings. The values are those of the pair with the highest work of separation less the cost of its two cuts, which is the potential's less what the bare slabs gain in DFT. Band edges are those of the unstrained bulk crystals in HSE06, plus any spin–orbit shift from r²SCAN in VASP, lined up by the atoms' potentials in each slab's middle, and followed to the interface along any field there.", "check_against_measurements": {"summary": "The valence offsets were compared with published measurements on 103 pairs, whatever face was measured, and the conduction offsets on 40, many of them derived from measured gaps. They were 0.91 and 0.93 eV off (root mean square). Half of the valence offsets were within 0.38 eV, but 19 missed by over 1 eV, and the worst by 3.9 eV. Sorted afterwards, those with a face that is said to be made neutral by a partly filled plane, or with a warning of a field, did no better than predicting no change, and those with a gap of over 6 eV were about 1.2 eV off. The work and the dipole are unchecked. About a fifth of the library was added after this comparison: most of its magnets, ordered alloys and semimetals, every crystal of over 24 atoms, and those with Pr, Nd or a noble gas.", "properties": {"valence offset": {"bar": "missed, with a mean error in a change of 0.92 eV, against a bar of 0.35 and 1.76 for predicting no change", "least_change_taken_as_resolved": "0.95 eV"}, "conduction offset": {"bar": "missed, with a mean error in a change of 0.70 eV, against a bar of 0.35 and 1.42 for predicting no change", "least_change_taken_as_resolved": "0.95 eV"}}}, "known_limit": "Our DFT code often warns that a k-mesh, which is shifted off Γ, lacks the crystal's symmetry. For 107 bulk crystals with that warning, the HSE06 gaps were within 0.1 eV of VASP's. Its effect on the slabs is untested.", "warnings": ["Only those faces of Bi₂Al₄O₉ that have small cells were tried, so it may have one of lower energy.", "Nothing tests how far the two crystals would react in time, or whether this interface could be grown. Other faces, endings or oxygen contents can give very different values."], "caution": "Some of these results are doubtful; see the notes after them.", "substrate": {"formula": "Bi2Al4O9", "space_group": "Pbam", "lattice_lengths_A": [7.695, 8.102, 5.677], "face": "(100)", "cells_in_the_ending": 1, "outer_planes_before_relaxing": "Bi, AlO₄ at 1.5 Å, Al₂O at 2.6 Å", "on_the_relaxed_bare_face": "each element's outermost atom lies at a depth of 0.0 Å for Bi, 1.2 Å for O and 2.1 Å for Al", "hse06_gap_eV": 3.86, "r2scan_rvv10_gap_without_spin_orbit_coupling_eV": 3.17, "spin_orbit_coupling_included": true, "bare_ionisation_energy_eV": 5.77, "bare_electron_affinity_eV": 1.91}, "film": {"formula": "Ge", "space_group": "Fd-3m", "lattice_lengths_A": [5.658, 5.658, 5.658], "face": "(110)", "cells_in_the_ending": 1, "outer_planes_before_relaxing": "Ge₂, Ge₂ at 2.0 Å", "note": "The lattice lengths are the unstrained crystal's, and the bare levels the strained film's.", "hse06_gap_eV": 0.67, "r2scan_rvv10_gap_without_spin_orbit_coupling_eV": 0.44, "spin_orbit_coupling_included": true, "bare_ionisation_energy_eV": 4.77, "bare_electron_affinity_eV": 4.1}, "fit": "2 cells of Ge(110) on 1 of Bi₂Al₄O₉(100), with [001] along [001], in 46.0 Å² and 123 atoms; the film is strained by +1.2% and +0.3% in the plane and −0.3% along its normal", "values": {"valence_offset_eV": 2.76, "conduction_offset_eV": -0.43, "work_of_separation_J_per_m2": 1.13, "shortest_distance_across_A": 1.84, "interface_dipole_eV": 1.76, "alignment": "straddling (type I), with the lower conduction edge in Ge and the higher valence edge in Ge"}, "standard_errors": {}, "definitions": {"valence_offset_eV": "The film's valence edge less the substrate's.", "conduction_offset_eV": "The film's conduction edge less the substrate's.", "work_of_separation_J_per_m2": "The energy to part the interface into two relaxed slabs, with the film still strained.", "shortest_distance_across_A": "The shortest distance between an atom of the substrate and one of the film.", "interface_dipole_eV": "How far joining raises the film's levels against the substrate's, from where a common vacuum level puts them."}, "search": ["the learned potential PET-MAD, with D3's dispersion, relaxed 32 placings, and has a work of separation of 1.12 J/m² for this one", "Bi₂Al₄O₉ ends, before relaxing and in one cell of its face, in Bi, AlO₄ at 1.5 Å, Al₂O at 2.6 Å", "Ge ends, before relaxing and in one cell of its face, in Ge₂, Ge₂ at 2.0 Å", "the far face of Ge, away from the interface, is capped with hydrogen, which the count of atoms includes"], "other_endings": [], "bonding": "shortest distance across 1.84 Å (Ge–O, the film's atom first); contacts within 1.17 times their covalent radii and 0.7 Å of both atoms' shortest: Ge–O 4.3 per nm² at 1.84 Å, Ge–Bi 4.3 per nm² at 2.87–2.90 Å", "structure": {"cell_A": [[5.677, 0.0, 0.0], [0.0, 8.102, 0.0], [0.0, 0.0, 56.0]], "symbols": "Bi Al O O O O Al Al O O O O O Al Bi Bi Al O O O O Al Al O O O O O Al Bi Bi Al O O O O Al Al O O O O O Al Bi Bi Al O O O O Al Al O O O O O Al Bi Bi Al O O O O Al Al O O O O O Al Bi Ge Ge Ge Ge Ge Ge Ge Ge Ge Ge Ge Ge Ge Ge Ge Ge Ge Ge Ge Ge Ge Ge H H Ge Ge Ge Ge Ge Ge Ge Ge Ge Ge Ge Ge Ge Ge Ge Ge Ge Ge Ge Ge Ge Ge H H", "substrate_atoms": 75, "positions_from_the_learned_potential_A": [[0.0, 1.06, 6.58], [2.84, 2.26, 8.67], [0.0, 7.5, 7.79], [2.84, 7.45, 7.99], [1.37, 1.79, 7.9], [4.3, 1.78, 7.91], [4.24, 7.83, 8.95], [1.44, 7.83, 8.96], [2.84, 3.84, 9.3], [4.23, 6.4, 10.1], [1.45, 6.4, 10.1], [2.83, 0.95, 10.0], [5.68, 0.48, 10.03], [2.84, 5.3, 10.22], [5.68, 2.69, 10.35], [5.68, 6.75, 11.62], [2.84, 1.32, 11.77], [0.0, 4.59, 11.81], [2.84, 4.76, 11.89], [4.27, 2.36, 11.94], [1.41, 2.36, 11.95], [1.48, 4.05, 12.91], [4.2, 4.05, 12.91], [2.84, 0.0, 12.91], [1.42, 5.72, 13.88], [4.26, 5.72, 13.88], [2.84, 3.34, 13.97], [0.0, 3.5, 14.01], [2.84, 6.79, 14.06], [0.0, 1.34, 14.19], [0.0, 5.39, 15.47], [2.84, 2.74, 15.61], [0.0, 7.55, 15.66], [2.84, 7.4, 15.7], [1.42, 1.67, 15.78], [4.26, 1.67, 15.78], [4.2, 0.0, 16.76], [1.48, 0.0, 16.76], [2.84, 4.05, 16.76], [4.26, 6.43, 17.73], [1.42, 6.43, 17.73], [2.84, 0.71, 17.82], [0.0, 0.55, 17.86], [2.84, 5.36, 17.9], [0.0, 2.71, 18.04], [0.0, 6.76, 19.32], [2.84, 1.31, 19.46], [0.0, 4.61, 19.5], [2.84, 4.76, 19.55], [4.26, 2.38, 19.63], [1.42, 2.38, 19.63], [1.48, 4.05, 20.61], [4.2, 4.05, 20.61], [2.84, 0.0, 20.61], [1.42, 5.74, 21.58], [4.27, 5.73, 21.59], [2.83, 3.34, 21.64], [0.0, 3.51, 21.73], [2.84, 6.78, 21.72], [0.04, 1.35, 21.92], [0.01, 5.39, 23.16], [2.82, 2.76, 23.29], [0.03, 7.63, 23.45], [2.88, 7.19, 23.48], [1.42, 1.68, 23.55], [4.17, 1.62, 23.38], [4.23, 0.06, 24.41], [1.29, 0.24, 24.72], [2.76, 4.2, 24.27], [4.33, 6.39, 25.38], [1.39, 6.56, 25.42], [2.89, 0.76, 25.57], [5.45, 0.71, 25.75], [2.82, 5.82, 24.76], [0.09, 5.95, 27.05], [4.15, 2.94, 48.17], [2.78, 0.92, 48.17], [1.33, 0.91, 46.21], [5.6, 2.94, 46.21], [4.17, 2.94, 44.21], [2.76, 0.91, 44.21], [1.33, 0.91, 42.22], [5.6, 2.93, 42.22], [4.17, 2.93, 40.23], [2.76, 0.91, 40.23], [1.33, 0.91, 38.23], [5.6, 2.93, 38.23], [4.17, 2.93, 36.24], [2.76, 0.91, 36.24], [1.33, 0.91, 34.24], [5.6, 2.93, 34.24], [4.22, 2.91, 32.15], [2.73, 0.93, 32.23], [1.54, 0.78, 30.06], [5.67, 2.89, 30.05], [4.47, 3.48, 27.9], [4.09, 1.16, 26.89], [5.04, 2.94, 49.42], [1.89, 0.92, 49.42], [4.15, 7.0, 48.17], [2.78, 4.97, 48.17], [1.33, 4.96, 46.21], [5.6, 6.99, 46.21], [4.17, 6.99, 44.21], [2.76, 4.96, 44.21], [1.33, 4.96, 42.22], [5.6, 6.99, 42.22], [4.17, 6.99, 40.23], [2.76, 4.96, 40.23], [1.33, 4.96, 38.23], [5.6, 6.99, 38.23], [4.17, 6.99, 36.24], [2.76, 4.96, 36.24], [1.33, 4.96, 34.24], [5.6, 6.99, 34.24], [4.13, 7.02, 32.31], [2.77, 4.95, 32.25], [1.27, 4.99, 30.31], [5.5, 7.1, 30.3], [3.53, 7.54, 28.72], [2.6, 5.18, 28.27], [5.04, 6.99, 49.42], [1.89, 4.97, 49.42]], "relaxed_positions_A": [[0.0, 1.06, 6.58], [2.84, 2.26, 8.67], [0.0, 7.5, 7.79], [2.84, 7.45, 7.99], [1.37, 1.79, 7.9], [4.3, 1.78, 7.91], [4.24, 7.83, 8.95], [1.44, 7.83, 8.96], [2.84, 3.84, 9.3], [4.23, 6.4, 10.1], [1.45, 6.4, 10.1], [2.83, 0.95, 10.0], [5.68, 0.48, 10.03], [2.84, 5.3, 10.22], [5.68, 2.69, 10.35], [5.68, 6.75, 11.62], [2.84, 1.32, 11.77], [0.0, 4.59, 11.81], [2.84, 4.76, 11.89], [4.27, 2.36, 11.94], [1.41, 2.36, 11.95], [1.48, 4.05, 12.91], [4.2, 4.05, 12.91], [2.84, 0.0, 12.91], [1.42, 5.72, 13.88], [4.26, 5.72, 13.88], [2.84, 3.34, 13.97], [0.0, 3.5, 14.01], [2.84, 6.79, 14.06], [0.0, 1.34, 14.19], [0.0, 5.39, 15.47], [2.84, 2.74, 15.61], [0.0, 7.55, 15.66], [2.84, 7.4, 15.7], [1.42, 1.67, 15.78], [4.26, 1.67, 15.78], [4.2, 0.0, 16.76], [1.48, 0.0, 16.76], [2.84, 4.05, 16.76], [4.26, 6.43, 17.73], [1.42, 6.43, 17.73], [2.84, 0.71, 17.82], [0.0, 0.55, 17.86], [2.84, 5.36, 17.9], [0.0, 2.71, 18.04], [0.0, 6.76, 19.32], [2.84, 1.31, 19.46], [0.0, 4.61, 19.5], [2.84, 4.76, 19.55], [4.26, 2.38, 19.63], [1.42, 2.38, 19.63], [1.48, 4.05, 20.61], [4.2, 4.05, 20.61], [2.84, 0.0, 20.61], [1.41, 5.74, 21.57], [4.27, 5.73, 21.58], [2.83, 3.33, 21.64], [0.0, 3.51, 21.73], [2.84, 6.78, 21.73], [0.03, 1.35, 21.94], [0.01, 5.4, 23.18], [2.81, 2.75, 23.29], [0.02, 7.63, 23.43], [2.87, 7.19, 23.48], [1.42, 1.67, 23.55], [4.17, 1.61, 23.39], [4.22, 0.05, 24.41], [1.28, 0.23, 24.73], [2.74, 4.2, 24.25], [4.33, 6.39, 25.34], [1.36, 6.56, 25.38], [2.88, 0.74, 25.57], [5.44, 0.72, 25.73], [2.81, 5.81, 24.78], [0.08, 5.92, 27.06], [4.22, 2.95, 48.14], [2.86, 0.93, 48.14], [1.4, 0.92, 46.18], [5.67, 2.95, 46.18], [4.24, 2.95, 44.18], [2.83, 0.92, 44.18], [1.4, 0.92, 42.19], [5.67, 2.94, 42.19], [4.24, 2.94, 40.2], [2.83, 0.92, 40.2], [1.4, 0.92, 38.2], [5.67, 2.94, 38.2], [4.24, 2.94, 36.21], [2.83, 0.92, 36.21], [1.4, 0.92, 34.21], [5.67, 2.94, 34.21], [4.29, 2.9, 32.12], [2.8, 0.93, 32.2], [1.59, 0.77, 30.05], [5.73, 2.89, 30.02], [4.46, 3.47, 27.89], [4.08, 1.13, 26.9], [5.12, 2.95, 49.39], [1.96, 0.93, 49.39], [4.22, 7.0, 48.14], [2.86, 4.98, 48.14], [1.4, 4.97, 46.18], [5.67, 7.0, 46.18], [4.24, 7.0, 44.18], [2.83, 4.97, 44.18], [1.4, 4.97, 42.19], [5.67, 6.99, 42.19], [4.24, 6.99, 40.2], [2.83, 4.97, 40.2], [1.4, 4.97, 38.2], [5.67, 6.99, 38.2], [4.24, 6.99, 36.21], [2.83, 4.97, 36.21], [1.4, 4.97, 34.21], [5.67, 6.99, 34.21], [4.2, 7.02, 32.29], [2.84, 4.96, 32.21], [1.33, 5.0, 30.26], [5.56, 7.1, 30.28], [3.58, 7.52, 28.73], [2.62, 5.18, 28.17], [5.12, 7.0, 49.39], [1.96, 4.98, 49.39]], "largest_force_eV_per_A": 0.049}, "notes_on_the_results": {"warnings": ["Alone, the slab of Ge has states deep in its gap, as a face that isn't fully reconstructed does. Its bare levels, the dipole and the work may therefore be far from a real surface's, and so may the line-up where the crystals hardly bond.", "The joined cell has rearranged, moving an atom of Ge in Ge by 1.8 Å, and another search could end elsewhere."]}, "run_times": ["structure search with the learned potential PET-MAD and D3 (123 atoms): 465 s on 16 vCPUs (AMD EPYC).", "r²SCAN+rVV10 potentials and edges of a bulk crystal in our DFT code, 2 runs (2 to 30 atoms): 3 to 7 s each on 16 vCPUs (AMD EPYC).", "HSE06 band edges of a bulk crystal in our DFT code (30 atoms): 16 s on 60 vCPUs (AMD EPYC).", "HSE06 band edges of a bulk crystal in our DFT code (2 atoms): 4 s on 16 vCPUs (AMD EPYC).", "r²SCAN+rVV10 relaxation of a slab in our DFT code, 3 runs (48 to 123 atoms): 54 to 609 s each on 16 vCPUs (AMD EPYC).", "r²SCAN+rVV10 single point of a slab in our DFT code, 3 runs (48 to 123 atoms): 43 to 182 s each on 16 vCPUs (AMD EPYC)."]}